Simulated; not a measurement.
{"material": "Fm-3m Pt(111) on P3₁21 GeO₂(10-11)", "family": "metals on semiconductors and insulators", "design": {"substrate": "GeO2 P3_121", "film": "Pt", "fit": 1}, "method": "One abrupt interface between two stoichiometric slabs in vacuum, at 0 K, with the film strained to the substrate. Indices are on the axes of each space group's standard setting. Each crystal was relaxed beforehand in r²SCAN+rVV10 in VASP. The learned potential PET-MAD ranked its faces and endings, and with D3 chose the arrangement, and but for magnetic metals and some other magnets set the film's thinning and inner displacements and each slab's far face, which DFT holds as they are. r²SCAN+rVV10 in our DFT code (PAW, 480 eV, dipole correction) relaxed up to 6 Å on each side of the interface, and the same atoms of each slab alone, for up to three pairs of endings. The values are those of the pair with the highest work of separation less the cost of its two cuts, which is the potential's. That pair's bare substrate is then looked up in a table, made once beforehand, of the slabs that this library's calculations relaxed for the same cut of that face. The lowest in the same cell and on the same k-mesh is taken, unless one on another mesh, or in a smaller cell that tiles this one, is clearly lower. Any with more paired anions is passed over. The table's slab is run as it stands, in this cell and on this k-mesh, and here it's 0.78 J/m² lower than the search's own. So the work of separation, the substrate's bare levels and the dipole are that slab's. The bare film is the search's own, and may not be its lowest. The field that carries the joined cell's band edges to the interface is still fitted with the search's own slab. Band edges are those of the unstrained bulk crystals in HSE06, plus any spin–orbit shift, lined up by the atoms' potentials in each slab's middle, and followed to the interface along any field there. The spin–orbit shifts of GeO₂ are from r²SCAN in VASP.", "check_against_measurements": {"summary": "The barriers were compared with published measurements on 249 pairs, whatever face was measured and with a pair's two barriers related by its measured gap, and were 0.45 eV off for electrons and 0.53 for holes (root mean square), with the largest misses on wide gaps. Their differences between two substrates under one metal beat predicting none, though for electrons only narrowly without the gaps of over 5 eV, but those between two metals on one substrate didn't: they were 0.44 eV off against 0.38, though 70% of those measured at 0.2 eV or more had the right sign. The works were compared with those of 62 pairs, mostly from liquid drops on ceramics or glass and then raised by 28% (the median by which the solid metals' calculated surface energies exceed their liquids' measured surface tensions), and were 0.76 J/m² too high on average, most of all on nitrides, SiC and diamond, and their differences were worse than predicting none (1.04 against 0.54 J/m²). The dipole is unchecked. Where two metals' barriers were calculated to differ by 0.65 eV or more, the measured difference was typically a third of that, so a ranking of metals is the calculation's, and may not hold in real contacts. The 25 electron barriers that were calculated at 0.6 eV or less, with 1.5 eV or more for holes, were 0.5 eV too low on average. About a fifth of the library was added after this comparison: most of its magnets, ordered alloys and semimetals, every crystal of over 24 atoms, and those with Pr, Nd or a noble gas. Eleven electron barriers with those metals, seven of them Cr's, were then 0.77 eV off, or 0.43 without Cr on BN, which was 2.2 eV too low. Three more were stopped unfinished.", "properties": {"electron barrier": {"bar": "missed, with an error in a change of substrate of 0.63 eV, against a bar of 0.40 and 1.31 for predicting no change", "least_change_taken_as_resolved": "0.65 eV"}, "hole barrier": {"bar": "missed, with an error in a change of substrate of 0.80 eV, against a bar of 0.40 and 1.71 for predicting no change", "least_change_taken_as_resolved": "0.8 eV"}}, "failed": {"a barrier's change between two metals on one substrate": "an error of 0.44 eV, against a bar of 0.40 and 0.38 for predicting no change", "work of separation": "an error in a change of 1.04 J/m², against a bar of 0.45 and 0.54 for predicting no change"}}, "known_limit": "Against measurements of liquid metals on crystals with a gap, this method's works of separation did worse than predicting no change. They are those of ideal, clean faces, and can be many times the measured ones, above all on diamond, SiC and nitrides.", "warnings": ["Nothing tests how far the two crystals would react in time, or whether this interface could be grown. Other faces, endings or oxygen contents can give very different values."], "caution": "Some of these results are doubtful; see the notes after them.", "substrate": {"formula": "GeO2", "space_group": "P3_121", "lattice_lengths_A": [4.927, 4.927, 5.651], "face": "(10-11)", "cells_in_the_ending": 1, "outer_planes_before_relaxing": "O, GeO at 0.9 Å, GeO₂ at 1.3 Å, GeO at 1.8 Å", "on_the_relaxed_bare_face": "each element's outermost atom lies at a depth of 0.0 Å for O and 1.1 Å for Ge", "hse06_gap_eV": 5.43, "r2scan_rvv10_gap_without_spin_orbit_coupling_eV": 4.14, "spin_orbit_coupling_included": true, "bare_ionisation_energy_eV": 9.53, "bare_electron_affinity_eV": 4.1}, "film": {"formula": "Pt", "space_group": "Fm-3m", "lattice_lengths_A": [3.935, 3.935, 3.935], "face": "(111)", "cells_in_the_ending": 1, "outer_planes_before_relaxing": "Pt, Pt at 2.3 Å", "note": "The lattice lengths are the unstrained crystal's, and the bare levels the strained film's.", "bare_work_function_eV": 5.78}, "fit": "5 cells of Pt(111) on 1 of GeO₂(10-11), with [1-21] along [1-210], in 34.9 Å² and 84 atoms; the film is strained by +2.2% and +1.8% in the plane and −2.5% along its normal", "values": {"electron_barrier_eV": 2.01, "hole_barrier_eV": 3.42, "work_of_separation_J_per_m2": 1.44, "shortest_distance_across_A": 1.97, "interface_dipole_eV": -0.32}, "standard_errors": {"electron_barrier_eV": 0.11, "hole_barrier_eV": 0.11, "interface_dipole_eV": 0.11}, "definitions": {"electron_barrier_eV": "The substrate's conduction edge less the Fermi level.", "hole_barrier_eV": "The Fermi level less the substrate's valence edge.", "work_of_separation_J_per_m2": "The energy to part the interface into two relaxed slabs, with the film still strained.", "shortest_distance_across_A": "The shortest distance between an atom of the substrate and one of the film.", "interface_dipole_eV": "How far joining raises the film's levels against the substrate's, from where a common vacuum level puts them.", "standard_errors": "Rough allowances for tied endings, a field in a slab, charge in r²SCAN's bands or a semimetal's gap on the k-mesh. They aren't statistical, and leave out the method's own error."}, "search": ["the learned potential PET-MAD, with D3's dispersion, relaxed 32 placings, and has a work of separation of 2.05 J/m² for this one, against its own bare slabs", "GeO₂ ends, before relaxing and in one cell of its face, in O, GeO at 0.9 Å, GeO₂ at 1.3 Å, GeO at 1.8 Å"], "other_endings": [], "bonding": "shortest distance across 1.97 Å (Pt–O, the film's atom first); contacts within 1.17 times their covalent radii and 0.7 Å of both atoms' shortest: Pt–O 5.7 per nm² at 1.97–2.34 Å, Pt–Ge 2.9 per nm² at 2.37 Å", "structure": {"cell_A": [[4.927, 0.0, 0.0], [-2.464, 7.081, 0.0], [0.0, 0.0, 46.08]], "symbols": "O O Ge O Ge O Ge O O O O Ge O Ge O Ge O O O O Ge O Ge O Ge O O O O Ge O Ge O Ge O O O O Ge O Ge O Ge O O O O Ge O Ge O Ge O O Pt Pt Pt Pt Pt Pt Pt Pt Pt Pt Pt Pt Pt Pt Pt Pt Pt Pt Pt Pt Pt Pt Pt Pt Pt Pt Pt Pt Pt Pt", "substrate_atoms": 54, "positions_from_the_learned_potential_A": [[1.52, 1.93, 6.87], [-0.45, 4.03, 7.58], [1.49, 7.06, 8.97], [2.32, 5.78, 8.17], [0.6, 2.66, 8.02], [-0.18, 6.81, 8.72], [-1.0, 5.26, 8.62], [-0.54, 1.62, 9.03], [1.4, 3.35, 9.51], [-1.03, 4.8, 10.33], [1.8, 6.72, 10.93], [1.16, 2.75, 11.1], [2.0, 1.22, 11.4], [2.81, 5.28, 11.56], [-0.42, 2.46, 11.79], [3.62, 1.0, 11.99], [1.73, 4.05, 12.13], [-1.17, 5.78, 12.92], [3.76, 0.46, 13.63], [1.73, 2.19, 14.42], [-1.36, 5.3, 14.59], [-0.56, 3.77, 14.88], [2.73, 0.87, 14.98], [1.91, 5.05, 15.08], [1.1, 3.52, 15.37], [-0.74, 6.62, 15.54], [3.76, 1.27, 16.33], [1.3, 3.04, 17.04], [-0.74, 4.77, 17.82], [3.56, 0.79, 18.0], [1.91, 6.34, 18.29], [0.26, 3.44, 18.39], [1.91, 0.54, 18.48], [-1.36, 6.09, 18.77], [4.19, 2.12, 18.95], [1.3, 3.85, 19.73], [-1.17, 5.61, 20.44], [4.22, 0.24, 21.18], [1.1, 3.36, 21.4], [1.9, 1.83, 21.65], [2.73, 6.0, 21.8], [-0.55, 3.09, 21.89], [3.56, 1.56, 22.1], [1.73, 4.68, 22.35], [-1.19, 6.4, 23.17], [3.68, 0.97, 23.74], [1.83, 2.87, 24.72], [-1.29, 5.93, 24.84], [-0.42, 4.45, 25.18], [2.87, 1.54, 25.16], [2.0, 5.66, 25.4], [1.19, 4.11, 25.81], [1.82, 0.21, 25.8], [4.2, 1.82, 26.23], [3.18, 3.36, 39.21], [2.36, 1.94, 36.98], [-0.93, 4.77, 34.78], [3.15, 3.35, 32.59], [2.33, 1.96, 30.33], [3.96, 1.97, 28.18], [-1.75, 6.19, 39.21], [2.36, 4.78, 36.98], [1.53, 0.52, 34.78], [-1.74, 6.2, 32.6], [2.34, 4.77, 30.42], [-0.97, 4.79, 28.21], [0.72, 4.78, 39.21], [-0.11, 3.36, 36.98], [1.53, 6.19, 34.78], [0.7, 4.77, 32.59], [-0.14, 3.34, 30.39], [1.48, 3.43, 28.07], [0.72, 1.95, 39.21], [-0.11, 0.53, 36.98], [1.53, 3.36, 34.78], [0.71, 1.94, 32.58], [-0.09, 0.54, 30.37], [1.53, 0.5, 28.11], [3.18, 0.53, 39.21], [-0.11, 6.19, 36.98], [4.0, 1.94, 34.78], [3.2, 0.52, 32.59], [-0.11, 6.21, 30.4], [1.53, 6.19, 28.19]], "relaxed_positions_A": [[1.52, 1.93, 6.87], [-0.45, 4.03, 7.58], [1.49, 7.06, 8.97], [2.32, 5.78, 8.17], [0.6, 2.66, 8.02], [-0.18, 6.81, 8.72], [-1.0, 5.26, 8.62], [-0.54, 1.62, 9.03], [1.4, 3.35, 9.51], [-1.03, 4.8, 10.33], [1.8, 6.72, 10.93], [1.16, 2.75, 11.1], [2.0, 1.22, 11.4], [2.81, 5.28, 11.56], [-0.42, 2.46, 11.79], [3.62, 1.0, 11.99], [1.73, 4.05, 12.13], [-1.17, 5.78, 12.92], [3.76, 0.46, 13.63], [1.73, 2.19, 14.42], [-1.36, 5.3, 14.59], [-0.56, 3.77, 14.88], [2.73, 0.87, 14.98], [1.91, 5.05, 15.08], [1.1, 3.52, 15.37], [-0.74, 6.62, 15.54], [3.76, 1.27, 16.33], [1.3, 3.04, 17.04], [-0.74, 4.77, 17.82], [3.56, 0.79, 18.0], [1.91, 6.34, 18.29], [0.26, 3.44, 18.39], [1.91, 0.54, 18.48], [-1.36, 6.09, 18.77], [4.19, 2.12, 18.95], [1.3, 3.85, 19.73], [-1.17, 5.61, 20.44], [4.22, 0.24, 21.16], [1.09, 3.36, 21.41], [1.9, 1.82, 21.62], [2.73, 6.01, 21.8], [-0.56, 3.09, 21.87], [3.55, 1.55, 22.09], [1.72, 4.69, 22.34], [-1.18, 6.41, 23.17], [3.68, 0.96, 23.72], [1.83, 2.88, 24.66], [-1.29, 5.93, 24.85], [-0.42, 4.46, 25.16], [2.86, 1.55, 25.14], [2.0, 5.66, 25.39], [1.2, 4.09, 25.81], [1.81, 0.23, 25.78], [4.19, 1.84, 26.2], [3.17, 3.35, 39.17], [2.34, 1.93, 36.94], [-0.94, 4.76, 34.75], [3.15, 3.33, 32.57], [2.34, 1.95, 30.31], [4.0, 1.94, 28.16], [-1.76, 6.19, 39.17], [2.34, 4.77, 36.94], [1.52, 0.52, 34.75], [-1.75, 6.19, 32.59], [2.35, 4.76, 30.41], [-0.94, 4.77, 28.19], [0.7, 4.77, 39.17], [-0.12, 3.35, 36.94], [1.52, 6.18, 34.75], [0.69, 4.77, 32.57], [-0.11, 3.34, 30.38], [1.51, 3.41, 28.06], [0.7, 1.94, 39.17], [-0.12, 0.52, 36.94], [1.52, 3.35, 34.75], [0.72, 1.93, 32.56], [-0.1, 0.53, 30.36], [1.58, 0.49, 28.09], [3.17, 0.52, 39.17], [-0.12, 6.18, 36.94], [3.98, 1.93, 34.75], [3.19, 0.52, 32.56], [-0.11, 6.2, 30.39], [1.59, 6.19, 28.18]], "largest_force_eV_per_A": 0.029}, "notes_on_the_results": {"warnings": ["The slab of GeO₂ carries a field, by which its levels are put 0.76 eV higher at the interface than in its middle. The values are less sure for that.", "Alone, the slab of GeO₂ has states deep in its gap, as a face that isn't fully reconstructed does. Its bare levels, the dipole and the work may therefore be far from a real surface's, and so may the line-up where the crystals hardly bond.", "Alone, the slab of GeO₂ has rearranged, moving an atom of O by 2.0 Å. Its bare levels are that slab's, and the work is measured against it.", "The method joins the film to the table's slab again only where under 0.5 J/m² of work is left, so this joined cell is the search's own, and may not be the lowest. A lower one would have a higher work, and could have another line-up and dipole.", "The comparison with measurements had each search's own bare slabs and joined cell, so it doesn't test a work that is found this way."]}, "run_times": ["structure search with the learned potential PET-MAD and D3 (84 atoms): 201 s on 16 vCPUs (AMD EPYC).", "r²SCAN+rVV10 potentials and edges of a bulk crystal in our DFT code (9 atoms): 4 s on 16 vCPUs (AMD EPYC).", "HSE06 band edges of a bulk crystal in our DFT code (9 atoms): 9 s on 16 vCPUs (AMD EPYC).", "r²SCAN+rVV10 relaxation of a slab in our DFT code, 3 runs (30 to 84 atoms): 80 to 636 s each on 16 vCPUs (AMD EPYC, Intel Xeon).", "r²SCAN+rVV10 single point of a slab in our DFT code, 3 runs (30 to 84 atoms): 55 to 266 s each on 16 vCPUs (AMD EPYC).", "r²SCAN+rVV10 single point of the table's slab in our DFT code (54 atoms): 61 s on 16 vCPUs (Intel Xeon).", "HSE06 band edges of GeO₂, at listed points and over the zone, in our DFT code (9 atoms): 12 s on 16 vCPUs (Intel Xeon)."]}